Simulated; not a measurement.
{"film": "amorphous In–Ga–Zn oxide (In:Ga:Zn = 3:1:1)", "defect": "one H in an oxygen vacancy", "series": "Single H atoms in oxygen vacancies in amorphous In–Ga–Zn oxide (In:Ga:Zn = 3:1:1), from site to site", "method": "Plane-wave PAW DFT in our DFT code, at the one k-point (¼, ¼, ¼) and at the film's own fixed lattice. r²SCAN found the structures, with the middle of a smooth cutoff at 330 eV in the searches and then at 540 eV. HSE06, DD-PBE0 and HISS are single points at those structures, at 510 eV. DD-PBE0 has 1/ε∞ = 0.26 of exact exchange, by the film's calculated ε∞, and HISS is a double range-separated hybrid. An even number of electrons was relaxed without spin, and then tested for a lower magnetic state in r²SCAN, but in the hybrids only at saddles with a narrow gap. \"HSE06, relaxed\" is no single point, but has each structure converged again in HSE06. At each charge DFT relaxed starting structures about the site, and for a full shell that stayed there a learned potential proposed more. The lowest form at the site was taken, which needn't be the lowest in the cell. Where hops were searched, it then settled, step by step, into any lower minimum that it reaches with its electrons kept, either over less than 0.2 eV or, if that minimum is no hop away, by a way no higher than its lowest hop. Values are for the settled form unless they say otherwise. Only forms with the H on metal were searched, and a hydroxyl beside trapped electrons may lie lower. Further electrons count as the defect's if a metal within 4.2 Å of the H has a good share of them, so their trap may be a new bond beside it. Some starts at −1 moved metals or an O by 1 to 3 Å to make room for one, and how fast such a form arises is unknown. The learned potential followed up only the first round of those starts, and only where that gave a new or lower form. A hop moves an O or H by over 1.5 Å to another site, or changes what an H is bonded to. It keeps any trapped electrons at every minimum and saddle on its way, and in r²SCAN has a barrier back of at least 0.15 eV. Its barrier is r²SCAN's highest saddle over the start, with no zero-point energy or correction for images. Where it has several, those within 0.1 eV of that one were tested too, and some lower ones, as where its prefactor is large. Its rate adds the waiting time over any of them that lengthens the wait by a quarter or more in some method. An untested one may still be the slowest. A rate is along that one way, and counts no time in any minimum but the start. A hop's end may fall further. A single hop may be undone, so these aren't the activation energies of diffusion. Climbing-image nudged elastic bands (NEBs) ran towards the likeliest neighbouring minima. A saddle was sought at each hump, and any that converged was relaxed down both sides, until saddles, or NEBs with no hump, joined the two ends, or a few rounds had run. The lowest hops found are given, with each sort of end in turn. Rates are from harmonic transition-state theory with quantum modes and no thermal expansion, times Skodje and Truhlar's tunnelling factor for a parabolic barrier. A prefactor is one saddle's rate divided by exp(−barrier/kT), so it includes the zero-point energy, which the barrier leaves out. Every method's rate has r²SCAN's prefactor, in which any other mode within 15 cm⁻¹ of zero counts as 15. The modes are the whole cell's, at the lower cutoff. Structures and charges are r²SCAN's. In, Ga and Zn count as bonded to O within 2.65, 2.35 and 2.5 Å, and to H within 2.45, 2.2 and 2.25. A bond to O is broken or made if it passes that by 0.15 Å on both sides. Coordinates are in Å from the O, the vacant site, the H or the middle of two H.", "film's_making": "The film is modelled by 8 cubic, periodic and stoichiometric cells of 168 atoms, with no surface and no hydrogen of their own. A learned potential cooled each from a melt, at 10 K/ps from 1,900 to 700 K, at no pressure. r²SCAN relaxed the cells to zero pressure, though a cube keeps a shear stress of about 1 GPa, and aged them: it put a vacancy (neutral, and +2) or a proton at each O, or a hydride beside each metal atom, relaxed, undid that and relaxed again, and kept any form that was over 0.04 eV lower with no O–O or metal–metal bond. A wider search can still find lower ones. A sputtered or ALD film isn't made so, and its structure may differ.", "known_errors": "At 34 sites r²SCAN's search was repeated with twice the effort and another seed. Of their 50 lowest barriers, 37 stayed within 0.05 eV. The rest moved by a median of 24%, and three several-fold, mostly as the defect began in another form. At the full cutoff and with opposite finite differences, 12 hops' r²SCAN prefactors moved by 0.08 of a decade (root mean square; 20%), but the harmonic approximation itself wasn't tested. Converged again in cells eight times as large, in r²SCAN at the lower cutoff, 61 barriers moved by 0.10 eV (root mean square; 12% of their mean), and most where the defect rearranges the film widely. Nine more had saddles whose filled level lay over r²SCAN's conduction edge or within 0.3 eV of it, and at least four of those ionised. Even with their electrons kept at the defect, the nine fell by 25% on average (17% in HSE06 at those structures), and two by over 75%. At the same structures, 31 r²SCAN barriers differed in VASP by 0.05 eV (root mean square; 6%). Against the RPA at the same structures, 36 barriers of defects with H were on average 12% lower in r²SCAN, and 7 to 8% in HSE06 and DD-PBE0, while HISS's scattered by 12%. For 24 of bare vacancies, the root mean square difference was 5% in HSE06 and DD-PBE0, 10% in r²SCAN and 14% in HISS.", "lab_check": "We found no measured barrier or rate that is known to be this defect's, so these values are unchecked. Models of films' anneals and transistors' drift that were built on like calculations have missed their tests against measurements.", "cell": {"atoms": "In42 Ga14 Zn14 O98", "side_Å": 13.01, "film's_density_g/cm³": 6.27}, "site": "cell 4, site 160 (In3Ga), an O that was chosen at random, apart from its cell's others", "charges": [{"charge": "+1", "start": {"vacant_O_site_in_the_perfect_film": {"its_metals_(and_how_many_O_each_has)": "Ga at 2.00 Å (5 O), In at 2.19 Å (6 O), In at 2.32 Å (6 O), In at 2.34 Å (6 O)", "Bader_charge_e": -1.32, "electron's_potential_energy_over_the_mean_at_O_eV": 0.06}, "hydrogen_is": "H on metal", "hydrogen": [{"nearest_O_Å": 2.54, "its_metals": "Ga at 1.86 Å (4 O), In at 2.29 Å (5 O)", "Bader_charge_e": -0.55}]}, "search": "36 relaxations at neighbouring places, 9 NEBs and 13 saddles", "ionising": "It can give electrons to the conduction band, as it becomes a hydroxyl. In r²SCAN the lowest such way found has its top 1.21 eV over the start. That is only an upper bound, and has no rate, since the band lies well over its true edge at this k-point.", "hops": [{"hop": "H moves among the metals", "saddles_on_the_way": 1, "H_moves_Å": [2.32], "film's_change": {"furthest_move": "O by 2.08 Å", "move_over_0.5_Å": "4 O and 1 Ga", "bonds_broken": "4 In–O", "bonds_made": "2 In–O and 2 Zn–O"}, "saddle": {"its_unstable_mode_moves_most": "H", "hydrogen": [{"nearest_O_Å": 2.564, "its_metals": "In at 1.87 Å (4 O), In at 2.06 Å (5 O)", "Bader_charge_e": -0.44}], "atoms_within_3.5_Å_of_the_moving_H_xyz": "H 0.00 0.00 0.00; In 0.89 1.05 1.26; In -0.65 0.30 -1.93; O 2.26 1.16 -0.31; O -1.70 1.79 -0.90; O -0.13 -2.67 0.70; O -2.44 -0.73 -1.10; O 0.01 -0.01 2.87; Ga -0.35 -1.73 2.28; Ga -3.02 0.73 -0.20; In -1.97 -2.49 -0.23; O -0.39 -1.50 -2.96; O 1.05 1.45 -2.87; In 1.90 -2.83 0.45; Ga 1.92 2.46 -1.52", "imaginary_wavenumber_cm⁻¹": 89}, "end": {"hydrogen_is": "H on metal", "hydrogen": [{"nearest_O_Å": 2.452, "its_metals": "In at 1.82 Å (4 O), In at 2.10 Å (5 O)", "Bader_charge_e": -0.44}]}, "end_over_the_start_eV": {"r²SCAN": 0.68, "HSE06": 0.65, "DD-PBE0": 0.65, "HISS": 0.59, "HSE06, relaxed": 0.62}, "barrier_eV": {"r²SCAN": 0.99, "HSE06": 0.85, "DD-PBE0": 0.84, "HISS": 0.66, "HSE06, relaxed": 0.83}, "barrier's_range_across_methods": {"eV": 0.32, "percent_of_their_mean": 38}, "zero-point_change_eV": 0.08, "rates": {"100 °C": {"prefactor_THz": 0.07, "log10_of_the_rate_per_second": {"r²SCAN": -2.5, "HSE06": -0.7, "DD-PBE0": -0.5, "HISS": 1.9, "HSE06, relaxed": -0.4}, "range_in_decades": 4.3, "H's_rate_over_D's": 0.9}, "250 °C": {"prefactor_THz": 0.12, "log10_of_the_rate_per_second": {"r²SCAN": 1.6, "HSE06": 2.9, "DD-PBE0": 2.9, "HISS": 4.7, "HSE06, relaxed": 3.0}, "range_in_decades": 3.1, "H's_rate_over_D's": 1.0}, "400 °C": {"prefactor_THz": 0.15, "log10_of_the_rate_per_second": {"r²SCAN": 3.8, "HSE06": 4.8, "DD-PBE0": 4.9, "HISS": 6.2, "HSE06, relaxed": 4.9}, "range_in_decades": 2.4, "H's_rate_over_D's": 1.0}}}, {"hop": "from H on metal to a hydroxyl", "saddles_on_the_way": 1, "H_moves_Å": [3.76], "film's_change": {"furthest_move": "O by 0.55 Å", "move_over_0.5_Å": "1 O", "bonds_broken": "1 In–O", "bonds_made": "1 In–O and 1 Ga–O"}, "saddle": {"its_unstable_mode_moves_most": "H", "hydrogen": [{"nearest_O_Å": 1.392, "next_O_Å": 2.45, "between_those_O_Å": 3.22, "nearest_O's_metals": "In at 2.12 Å (5 O), In at 2.14 Å (5 O), In at 2.21 Å (5 O)", "its_metals": "In at 1.87 Å (4 O), In at 2.12 Å (5 O), Ga at 2.20 Å (4 O)", "Bader_charge_e": -0.12}], "atoms_within_3.5_Å_of_the_moving_H_xyz": "H 0.00 0.00 0.00; O -0.80 -1.03 0.48; In 1.81 0.21 -0.41; In -1.88 0.28 -0.94; Ga -0.38 1.33 1.71; O 1.50 0.84 1.74; O -2.06 1.30 0.92; O -1.22 -1.44 -2.06; O 1.63 -0.80 -2.27; In -0.73 -2.93 -0.51; O -0.92 0.05 3.01; In -2.16 -1.44 2.05; O 2.93 -1.52 0.29", "imaginary_wavenumber_cm⁻¹": 1294}, "end": {"hydrogen_is": "a hydroxyl", "hydrogen": [{"nearest_O_Å": 1.018, "next_O_Å": 1.52, "between_those_O_Å": 2.54, "nearest_O's_metals": "In at 2.15 Å (5 O), In at 2.36 Å (6 O), In at 2.45 Å (5 O)", "Bader_charge_e": 0.61}], "trapped_electrons": {"of_the_highest_filled_level": "In with 5 O has 11% (and gains 0.37 e), In with 4 O has 10% (and gains 0.32 e), Ga with 4 O has 6% (and gains 0.20 e)", "closest_of_those_metals": "In–Ga at 3.07 Å, against 2.98 in the perfect film"}}, "end_over_the_start_eV": {"r²SCAN": 0.0, "HSE06": 0.12, "DD-PBE0": 0.19, "HISS": 0.59, "HSE06, relaxed": 0.05}, "barrier_eV": {"r²SCAN": 1.68, "HSE06": 1.73, "DD-PBE0": 1.76, "HISS": 2.0, "HSE06, relaxed": 1.73}, "barrier's_range_across_methods": {"eV": 0.32, "percent_of_their_mean": 18}, "zero-point_change_eV": -0.03, "rates": {"100 °C": {"prefactor_THz": 27.0, "log10_of_the_rate_per_second": {"r²SCAN": -9.3, "HSE06": -9.9, "DD-PBE0": -10.4, "HISS": -13.6, "HSE06, relaxed": -9.9}, "range_in_decades": 4.3, "H's_rate_over_D's": 3.1}, "250 °C": {"prefactor_THz": 11.0, "log10_of_the_rate_per_second": {"r²SCAN": -3.1, "HSE06": -3.6, "DD-PBE0": -3.9, "HISS": -6.2, "HSE06, relaxed": -3.6}, "range_in_decades": 3.1, "H's_rate_over_D's": 1.8}, "400 °C": {"prefactor_THz": 8.4, "log10_of_the_rate_per_second": {"r²SCAN": 0.3, "HSE06": 0.0, "DD-PBE0": -0.3, "HISS": -2.0, "HSE06, relaxed": 0.0}, "range_in_decades": 2.4, "H's_rate_over_D's": 1.6}}, "notes": ["At the end, in r²SCAN, the highest filled level lies over the conduction edge or within 0.3 eV of it, so in a larger cell the band may take its electrons."]}, {"hop": "H moves among the metals", "saddles_on_the_way": 1, "H_moves_Å": [3.87], "film's_change": {"furthest_move": "Ga by 0.66 Å", "move_over_0.5_Å": "1 Ga"}, "saddle": {"its_unstable_mode_moves_most": "H", "hydrogen": [{"nearest_O_Å": 2.112, "its_metals": "Ga at 1.55 Å (4 O), Ga at 2.16 Å (4 O)", "Bader_charge_e": -0.34}], "atoms_within_3.5_Å_of_the_moving_H_xyz": "H 0.00 0.00 0.00; Ga 1.11 -1.08 0.05; O -1.66 0.89 -0.95; Ga -1.99 -0.80 -0.26; O 2.05 0.59 0.62; O -0.74 -2.01 -0.93; O -2.03 -0.94 1.56; O 0.74 -2.58 1.17; Ga -1.16 0.68 -2.70; In 2.44 1.37 -1.34; In -0.41 -1.65 2.67; O 0.62 1.48 -2.75; In -1.83 2.77 0.02; O 2.83 -1.70 -0.48; O 0.67 2.75 1.93; O -0.06 0.34 3.44", "imaginary_wavenumber_cm⁻¹": 373}, "end": {"hydrogen_is": "H on metal", "hydrogen": [{"nearest_O_Å": 2.217, "its_metals": "Ga at 1.67 Å (4 O), In at 1.88 Å (5 O)", "Bader_charge_e": -0.46}]}, "end_over_the_start_eV": {"r²SCAN": 1.24, "HSE06": 1.23, "DD-PBE0": 1.24, "HISS": 1.25, "HSE06, relaxed": 1.23}, "barrier_eV": {"r²SCAN": 2.17, "HSE06": 2.23, "DD-PBE0": 2.24, "HISS": 2.34, "HSE06, relaxed": 2.21}, "barrier's_range_across_methods": {"eV": 0.17, "percent_of_their_mean": 7}, "zero-point_change_eV": 0.02, "rates": {"100 °C": {"prefactor_THz": 6.9, "log10_of_the_rate_per_second": {"r²SCAN": -16.5, "HSE06": -17.3, "DD-PBE0": -17.4, "HISS": -18.7, "HSE06, relaxed": -17.1}, "range_in_decades": 2.2, "H's_rate_over_D's": 0.9}, "250 °C": {"prefactor_THz": 9.8, "log10_of_the_rate_per_second": {"r²SCAN": -7.9, "HSE06": -8.5, "DD-PBE0": -8.6, "HISS": -9.5, "HSE06, relaxed": -8.3}, "range_in_decades": 1.6, "H's_rate_over_D's": 1.0}, "400 °C": {"prefactor_THz": 12.0, "log10_of_the_rate_per_second": {"r²SCAN": -3.2, "HSE06": -3.6, "DD-PBE0": -3.7, "HISS": -4.4, "HSE06, relaxed": -3.5}, "range_in_decades": 1.2, "H's_rate_over_D's": 1.1}}}]}], "note_on_the_runs": "A run of rough relaxations has up to four, with the time of all and the steps of the longest.", "run_times": ["rough r²SCAN relaxations of a search, in our DFT code, 9 runs (168 atoms): 489 to 815 s each on 8 vCPUs (AMD EPYC, Intel Xeon).", "rough r²SCAN bands, with their saddles and descents, in our DFT code, 9 runs (168 atoms): 752 to 2,055 s each on 8 vCPUs (AMD EPYC).", "r²SCAN saddle search and single point, in our DFT code, 4 runs (168 atoms): 197 to 335 s each on 8 vCPUs (AMD EPYC).", "single points in HSE06, DD-PBE0, HISS, with the search for lower states, in our DFT code, 6 runs (168 atoms): 37 to 95 s each on one H200.", "HSE06 saddle search and single point, in our DFT code, 3 runs (168 atoms): 28 to 41 s each on one H200.", "r²SCAN relaxation and single point, in our DFT code, 3 runs (168 atoms): 157 to 307 s each on 8 vCPUs (AMD EPYC, Intel Xeon).", "HSE06 relaxation and single point, in our DFT code, 3 runs (168 atoms): 22 to 23 s each on one H200.", "the whole cell's rough r²SCAN force constants, by finite differences, in our DFT code, 4 runs (168 atoms): 148 to 191 s each on one H200."]}